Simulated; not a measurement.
{"reaction": "WOF4 + PH3 → WO(PH2)F3 + HF", "what": "Protolysis in the gas: the PH2 of PH3 takes the place of F on W, and that leaves with its H.", "about": "One reaction of two uncharged molecules in the gas. The first is a precursor for atomic layer or chemical vapour deposition, a fragment of one or the product of its earlier exchanges, and the other a co-reactant, etchant, by-product or radical that it may meet. Such reactions run where doses overlap, and are only analogues of those on a surface. The reaction was listed by rule, so the same pair may react faster in another way, and its molecules may never have been made. Each is taken as a monomer, though some, such as BH3 and many of Al's, dimerise. Formulas show which atoms are joined, and no multiple bonds.", "method": {"program": "PySCF 2.15.1, in Gaussian basis sets with density fitting. Elements beyond Kr have scalar-relativistic core potentials, and lighter ones no relativity.", "search": "The learned potential OrbMol-v2 searched each molecule's shapes, conformers and spins. It sought the path from random guesses with the bonds half made, and by drawing the free molecules together, and followed each saddle down on both sides. Isomers of one complex are taken to interconvert freely.", "structures": "The lowest few forms of each molecule and the lowest path's saddles were relaxed in ωB97X-D3(BJ), in def2-TZVP with def2-SVP on C and H. So were that path's intermediates, and the reactants' complex and the deepest one where the potential binds them by over 34 kJ/mol, in one whole spin. That functional also gave the harmonic vibrations (by finite differences), the dipoles, the Mayer bond orders and the Hirshfeld charges, whose free atoms are spherical, spin-restricted Hartree–Fock ones.", "energies": "Single points on those structures in def2-TZVPD, with no counterpoise correction. ωB97M-V is the main method, and each molecule has the spin that is lowest in it. Open shells are unrestricted, and so is a singlet saddle, pair's complex or molecule with a partly filled d shell, where ωB97X-D3(BJ) finds that lower. Those states were tested for stability only in that functional, from which the others start. The d⁰ molecules of Cr, Ru and Os were tested too, unless a doubt says otherwise, but are taken as open shells only where all four functionals prefer that by 8 kJ/mol or more, since exact exchange favours it. Other singlet molecules are restricted and untested. r²SCAN has no exact exchange, and usually puts barriers too low. Spin–orbit coupling is left out, but for the levels of free O, OH and halogen atoms, which are from separate first-order PBE0 runs in our DFT code.", "CCSD(T)": "On restricted Hartree–Fock orbitals with a frozen core, in def2-TZVPP, plus MP2's change on going to def2-QZVPP. It isn't extrapolated to a complete basis. Transition metals' outer s and p shells, and the d shells of Ga to Br and In to I, are correlated in these valence bases with no counterpoise correction, which overbinds their saddles and complexes (by up to 26 kJ/mol, or 39%, in a few tests in MP2).", "thermal_terms": "Ideal gases at 1 bar, of rigid rotors with unscaled harmonic vibrations, each in one conformer. The entropy of modes under about 100 cm⁻¹ is damped by Grimme's formula. All the methods share these terms.", "rates": "Transition-state theory from the free reactants over each saddle, with Eckart's tunnelling. That is in series with their meeting, as hard spheres 5 Å across, and with the products' parting, by detailed balance with such a meeting (or for a single product, with its falling apart at kT/h). They're forward rates, in the limit of high pressure, with any complex in a steady state. An error of 10 kJ/mol changes one eightfold at 300 °C. The shared entropies' error can be tenfold too, and isn't in the spread."}, "known_errors": ["Against measurements on small molecules, ωB97M-V missed three of our five marks. Its reaction enthalpies are off by 7 kJ/mol on average (8%) in 27 cases with no transition metal, which passed, and by 20 (24%) in 14 with one, which missed. Its 16 rates of abstraction are off threefold on average, which passed. Its 12 other rates are off twentyfold, and their changes between like cases by 106%, which missed. The worst are its only two of transition metals: Ti(NMe2)4 with NH3 is ten million times too slow, for no known reason, and Fe(CO)4 with H2, which changes spin, 20,000 times too fast. Its 20 activation energies are off by 7 kJ/mol (42%), which missed. In that order CCSD(T), which lacks that Ti case, is off by 6%, 16%, elevenfold, eightfold and 21%. Four more cases have no calculated rate. Nearly all the rates are of silanes and germanes, and none is of Mo, W, Ru, Rh or Ir, nor of an exchange between centres, a silylation, an addition to an oxo or a transfer of O.", "In 47 random cases with a rate, most of them small, a separate search from other random starts gave one over ten times higher in 1 (2%), by 300,000 times, and over ten times lower in 2.", "DFT refines only the potential's lowest saddle for a stage, unless that fails. "], "molecules": {"WOF4": {"spin": "singlet", "reacting_bonds": ["W–F 1.85 Å, order 1.02"], "charges_e": ["W +1.01"], "dipole_D": 0.39, "symmetry_number": 4}, "PH3": {"spin": "singlet", "reacting_bonds": ["H–P 1.42 Å, order 0.98"], "dipole_D": 0.72, "symmetry_number": 3}, "WO(PH2)F3": {"spin": "singlet", "reacting_bonds": ["W–P 2.47 Å, order 1.06"], "charges_e": ["W +0.85"], "dipole_D": 1.15, "symmetry_number": 1}, "HF": {"spin": "singlet", "reacting_bonds": ["H–F 0.93 Å, order 0.97"], "dipole_D": 1.9, "symmetry_number": 1}}, "reaction_enthalpy_at_298_K_kJ_mol": {"ωB97M-V": 104.7, "PW6B95-D3(BJ)": 99.5, "PBE0-D3(BJ)": 93.7, "r²SCAN-D4": 111.4, "CCSD(T)": 99.7, "range": "17.7 kJ/mol, 17% of their mean size", "signs": "agree"}, "of_which_zero_point_kJ_mol": 1.8, "reaction_entropy_at_298_K_J_mol_K": 3.4, "ωB97M-V_reaction_free_energy_at_1_bar_kJ_mol": {"100 °C": 103.4, "200 °C": 102.6, "300 °C": 101.7, "400 °C": 100.6}, "paths": [{"whole_spin": "singlet", "tries": 192, "path": "The lowest found. A lower one may exist.", "stages": [{"saddle_between": "the reactants' complex and the products' complex, by descents in DFT", "imaginary_mode_cm-1": "1089i", "enthalpy_over_the_free_reactants_at_298_K_kJ_mol": {"ωB97M-V": 114.9, "PW6B95-D3(BJ)": 111.9, "PBE0-D3(BJ)": 100.4, "r²SCAN-D4": 103.2, "CCSD(T)": 114.4, "range": "14.5 kJ/mol, 13% of their mean size", "signs": "agree"}, "of_which_zero_point_kJ_mol": 0.0, "entropy_at_298_K_J_mol_K": -149.4, "parting": ["W–F 2.21 Å, order 0.39", "H–P 1.62 Å, order 0.59"], "forming": ["W–P 2.54 Å, order 0.79", "H–F 1.24 Å, order 0.35"], "charge_on_the_first_reactants_atoms_e": -0.22, "structure_Å": "W 0.00 0.00 0.00; F 0.95 -1.60 0.04; F -1.57 -1.36 -0.76; F -1.20 1.27 -0.64; F -0.87 -0.26 1.62; O 1.29 1.03 0.29; P 0.18 -0.46 -2.49; H 1.35 -1.10 -2.92; H 0.04 0.65 -3.34; H -1.10 -1.27 -1.90"}], "lowest_complexes_found": [{"what": "the reactants' complex", "enthalpy_over_the_free_reactants_at_298_K_kJ_mol": {"ωB97M-V": -42.8, "PW6B95-D3(BJ)": -44.1, "PBE0-D3(BJ)": -45.8, "r²SCAN-D4": -43.6, "range": "3.0 kJ/mol, 7% of their mean size", "signs": "agree"}, "entropy_at_298_K_J_mol_K": -138.7, "parting": ["W–F 1.86 Å, order 0.99", "H–P 1.41 Å, order 0.97"], "forming": ["W–P 2.85 Å, order 0.31", "H–F 3.28 Å, order 0.00"], "charge_on_the_first_reactants_atoms_e": -0.23}]}], "rates": {"°C": [100, 200, 300, 400], "log10_rate_constant_cm3_per_molecule_and_s": {"ωB97M-V": [-30.0, -26.5, -24.1, -22.4], "PW6B95-D3(BJ)": [-29.6, -26.1, -23.9, -22.2], "PBE0-D3(BJ)": [-28.0, -24.9, -22.8, -21.3], "r²SCAN-D4": [-28.6, -25.4, -23.2, -21.6], "CCSD(T)": [-29.9, -26.4, -24.1, -22.4], "range": [2.0, 1.6, 1.3, 1.1]}, "ωB97M-V_log10_chance_per_collision": [-20.6, -17.1, -14.8, -13.2], "ωB97M-V_limited_at_300_°C_by": "a saddle", "ωB97M-V_tunnelling_factor_at_the_highest_saddle": [2.0, 1.6, 1.4, 1.2]}, "run_times": ["search over shapes, conformers and spins, with the learned potential OrbMol-v2, 4 runs (2 to 8 atoms): 12 to 25 s each on 4 vCPUs (AMD EPYC, Intel Xeon).", "ωB97X-D3(BJ) relaxations and vibrations, and single points in four functionals, in PySCF, 2 runs (6 to 8 atoms): 185 to 556 s each on 8 vCPUs (AMD EPYC).", "ωB97X-D3(BJ) relaxations and vibrations, and single points in four functionals, in PySCF, 2 runs (2 to 4 atoms): 10 to 21 s each on 4 vCPUs (AMD EPYC).", "search for a reaction's path, with the learned potential OrbMol-v2, 2 runs (10 atoms): 118 to 210 s each on 16 vCPUs (Intel Xeon).", "ωB97X-D3(BJ) saddle search and vibrations, and single points in four functionals, in PySCF (10 atoms): 1,655 s on 8 vCPUs (AMD EPYC).", "ωB97X-D3(BJ) relaxation of a complex, its vibrations, and single points in four functionals, in PySCF (10 atoms): 757 s on 8 vCPUs (AMD EPYC).", "CCSD(T) in a triple-zeta basis, and MP2 in that and a quadruple-zeta one, in PySCF, 2 runs (8 to 10 atoms): 639 to 2,455 s each on 16 vCPUs (AMD EPYC).", "CCSD(T) in a triple-zeta basis, and MP2 in that and a quadruple-zeta one, in PySCF (6 atoms): 486 s on 8 vCPUs (AMD EPYC).", "CCSD(T) in a triple-zeta basis, and MP2 in that and a quadruple-zeta one, in PySCF, 2 runs (2 to 4 atoms): 4 to 7 s each on 4 vCPUs (AMD EPYC)."]}